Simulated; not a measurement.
{"material": "amorphous Ge₃₇As₁₇Se₄₆", "family": "chalcogenide glasses", "design": {"Ge": 37, "As": 17, "Sb": 0, "Si": 0, "Ga": 0, "chalcogens": {"Se": 100}}, "nominal_atomic_percent": {"Ge": 37, "As": 17, "Se": 46.0}, "method": "One small cell of this glass, which a learned potential quenched from the melt. r²SCAN-D3 in the DFT code relaxed the atoms without spin, in a cell whose volume the potential had set, and HSE06 was run on the result. A gap lies between a cell's highest filled and lowest empty levels at Γ. The gap without tail states leaves about four orbitals per hundred atoms out of each band. The formation energy is from the elements' crystals, with no correction. The quench is many orders of magnitude faster than any real melt's, and the glass has no hydrogen or pores, so a deposited film may be denser or lighter. This composition may crystallise or unmix when it is really melted. In tests r²SCAN-D3 lowered the potential's resting cells by 20 to 75 meV/atom, so the potential's structures are approximate.", "check_against_measurements": "None of these values has been checked against measurements.", "atoms_in_the_cell": {"As": 14, "Ge": 30, "Se": 37}, "shows_crystalline_order": false, "formation_energy_ev_per_atom": -0.072, "r2scan_gap_ev": 0.643, "r2scan_gap_without_tail_states_ev": 1.379, "hse06_gap_ev": 0.968, "hse06_gap_without_tail_states_ev": 1.79, "relaxation": {"converged": true, "steps": 13, "energy_change_ev": -1.968, "largest_force_left_ev_per_angstrom": 0.036}, "structure_from_the_learned_potential": {"cubic_cell_side_angstrom": 13.105, "positions_angstrom": {"As": [[12.547, 7.965, 7.838], [12.152, 10.065, 6.549], [1.721, 7.886, 8.932], [9.062, 7.898, 3.654], [12.022, 5.391, 9.159], [4.724, 1.143, 1.886], [3.214, 7.033, 3.648], [4.332, 1.224, 11.689], [2.067, 4.328, 11.372], [8.803, 5.514, 2.943], [12.694, 11.199, 8.684], [3.349, 8.543, 1.596], [5.988, 0.116, 0.084], [3.213, 10.092, 11.654]], "Ge": [[12.246, 6.088, 4.092], [11.63, 0.094, 7.528], [12.56, 5.515, 0.596], [5.561, 3.295, 4.811], [5.168, 10.908, 12.871], [3.359, 1.696, 6.62], [2.66, 12.904, 1.824], [6.712, 4.32, 0.027], [10.106, 5.872, 0.795], [8.073, 2.26, 10.044], [0.632, 6.806, 6.032], [6.203, 5.332, 3.515], [9.649, 9.839, 6.533], [5.958, 0.977, 4.029], [6.734, 11.812, 7.252], [8.871, 10.209, 12.738], [9.891, 5.241, 10.362], [8.781, 7.668, 12.759], [0.705, 0.931, 6.358], [0.763, 6.246, 10.527], [7.352, 1.271, 7.735], [0.453, 13.065, 4.062], [11.898, 12.34, 12.718], [8.315, 0.337, 4.332], [3.999, 6.64, 13.043], [3.636, 11.174, 9.454], [12.876, 3.184, 8.632], [1.833, 11.673, 12.927], [9.891, 12.86, 2.498], [6.936, 8.746, 9.397]], "Se": [[1.827, 8.567, 4.9], [6.527, 6.669, 12.201], [5.512, 9.573, 1.716], [4.642, 12.829, 5.61], [2.23, 11.494, 3.689], [5.717, 3.132, 11.055], [0.872, 1.356, 2.206], [10.697, 1.008, 0.666], [5.045, 9.845, 7.968], [9.571, 4.001, 12.39], [4.63, 4.861, 1.61], [5.678, 3.082, 7.238], [2.437, 6.091, 7.512], [9.668, 7.601, 10.537], [5.409, 7.304, 4.616], [12.921, 3.185, 6.243], [9.165, 1.653, 6.138], [1.834, 11.521, 7.876], [8.361, 11.146, 1.737], [0.685, 0.1, 11.521], [6.934, 10.59, 11.246], [10.395, 11.316, 11.241], [13.009, 10.624, 0.801], [10.485, 4.455, 4.288], [0.195, 7.45, 12.493], [1.984, 2.825, 9.468], [8.267, 4.423, 8.902], [0.728, 5.155, 2.582], [8.674, 10.48, 8.602], [3.197, 3.176, 4.655], [7.974, 11.094, 5.151], [4.759, 0.176, 9.558], [0.055, 3.544, 12.449], [11.375, 8.046, 2.958], [11.525, 11.813, 3.908], [11.296, 1.584, 9.44], [9.227, 7.546, 6.041]]}}, "structure_relaxed_by_dft": {"cubic_cell_side_angstrom": 13.105, "positions_angstrom": {"As": [[12.46, 7.934, 7.58], [12.357, 10.124, 6.504], [1.658, 7.806, 8.725], [9.085, 7.698, 3.705], [11.921, 5.284, 9.062], [4.819, 1.293, 1.735], [3.259, 7.129, 3.555], [4.44, 1.168, 11.557], [1.941, 4.3, 11.38], [9.126, 5.213, 3.185], [12.651, 11.059, 8.807], [3.245, 8.587, 1.542], [6.089, 0.104, 0.013], [3.136, 10.18, 11.825]], "Ge": [[12.522, 6.19, 4.005], [11.537, 13.007, 7.683], [12.509, 5.687, 0.435], [5.496, 3.321, 4.638], [5.186, 10.928, 12.921], [3.35, 1.608, 6.45], [2.679, 0.124, 1.795], [6.43, 4.299, 0.092], [10.043, 5.762, 0.91], [8.136, 2.262, 9.91], [0.776, 6.998, 5.862], [6.117, 5.254, 2.938], [9.81, 9.93, 6.552], [5.91, 0.969, 3.939], [6.65, 11.994, 7.277], [8.895, 10.047, 12.848], [9.919, 5.163, 10.424], [8.751, 7.543, 12.842], [0.564, 0.78, 6.436], [0.704, 6.195, 10.335], [7.384, 1.361, 7.591], [0.509, 0.12, 4.011], [11.888, 12.236, 12.899], [8.292, 0.376, 4.281], [3.941, 6.787, 12.959], [3.618, 11.054, 9.581], [12.764, 3.066, 8.805], [1.831, 11.904, 12.982], [9.879, 12.785, 2.529], [7.118, 8.769, 9.419]], "Se": [[2.052, 8.749, 4.894], [6.459, 6.721, 12.27], [5.345, 9.747, 1.857], [4.763, 12.737, 5.571], [2.331, 11.757, 3.61], [5.66, 3.118, 10.845], [0.799, 1.566, 2.164], [10.546, 0.919, 0.682], [4.842, 9.324, 8.53], [9.43, 3.975, 12.476], [4.128, 4.804, 1.326], [5.48, 2.959, 7.108], [2.241, 5.87, 7.351], [9.871, 7.504, 10.757], [5.535, 7.176, 4.325], [12.989, 3.036, 6.427], [9.018, 1.954, 5.881], [1.75, 11.911, 8.293], [8.554, 10.839, 1.93], [0.449, 0.12, 11.553], [7.029, 10.557, 11.328], [10.58, 10.933, 11.447], [0.103, 10.779, 1.091], [10.979, 4.49, 4.518], [0.247, 7.511, 12.272], [1.905, 2.706, 9.603], [8.304, 4.481, 8.883], [0.867, 5.512, 2.29], [8.955, 10.534, 8.655], [3.105, 3.125, 4.57], [8.066, 11.215, 5.211], [4.88, 0.024, 9.463], [12.95, 3.631, 12.395], [11.392, 8.157, 3.214], [11.544, 11.973, 4.006], [11.194, 1.455, 9.57], [9.106, 7.644, 6.119]]}}, "run_times": ["a learned potential's quench at 0.5 K/ps in LAMMPS, 4 melts to a run, 4 runs (400 atoms): 6,280 to 6,786 s each on 4 vCPUs (AMD EPYC).", "a learned potential's quench of 6 small cells in LAMMPS (81 atoms): 283 s on 4 vCPUs (AMD EPYC).", "r²SCAN-D3 relaxation, 6 runs (81 to 83 atoms): 111 to 457 s each on 16 vCPUs (AMD EPYC, Intel Xeon).", "r²SCAN-D3 single point, 6 runs (81 to 83 atoms): 11 to 26 s each on 16 vCPUs (AMD EPYC, Intel Xeon).", "HSE06 single point, 6 runs (81 to 83 atoms): 32 to 106 s each on 16 vCPUs (AMD EPYC, Intel Xeon)."]}